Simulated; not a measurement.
{"reaction": "Co(Me-amd)2 + H → Co(CH3NC(CH3)NCH2)(Me-amd) + H2", "what": "Abstraction in the gas: H takes H from C.", "abbreviations": {"Me-amd": "N,N'-dimethylacetamidinate, C4H9N2"}, "about": "One reaction of two uncharged molecules in the gas. The first is a precursor for atomic layer or chemical vapour deposition, a fragment of one or the product of its earlier exchanges, and the other a co-reactant, etchant, by-product or radical that it may meet. Such reactions run where doses overlap, and are only analogues of those on a surface. The reaction was listed by rule, so the same pair may react faster in another way, and its molecules may never have been made. Each is taken as a monomer, though some, such as BH3 and many of Al's, dimerise. Formulas show which atoms are joined, and no multiple bonds.", "method": {"program": "PySCF 2.15.1, in Gaussian basis sets with density fitting. Elements beyond Kr have scalar-relativistic core potentials, and lighter ones no relativity.", "search": "The learned potential OrbMol-v2 searched each molecule's shapes, conformers and spins. It sought the path from random guesses with the bonds half made, and by drawing the free molecules together, and followed each saddle down on both sides. Isomers of one complex are taken to interconvert freely.", "structures": "The lowest few forms of each molecule and the lowest path's saddles were relaxed in ωB97X-D3(BJ), in def2-TZVP with def2-SVP on C and H. So were that path's intermediates, and the reactants' complex and the deepest one where the potential binds them by over 34 kJ/mol, in one whole spin. That functional also gave the harmonic vibrations (by finite differences), the dipoles, the Mayer bond orders and the Hirshfeld charges, whose free atoms are spherical, spin-restricted Hartree–Fock ones.", "energies": "Single points on those structures in def2-TZVPD, with no counterpoise correction. ωB97M-V is the main method, and each molecule has the spin that is lowest in it. Open shells are unrestricted, and so is a singlet saddle, pair's complex or molecule with a partly filled d shell, where ωB97X-D3(BJ) finds that lower. Those states were tested for stability only in that functional, from which the others start. The d⁰ molecules of Cr, Ru and Os were tested too, unless a doubt says otherwise, but are taken as open shells only where all four functionals prefer that by 8 kJ/mol or more, since exact exchange favours it. Other singlet molecules are restricted and untested. r²SCAN has no exact exchange, and usually puts barriers too low. Spin–orbit coupling is left out, but for the levels of free O, OH and halogen atoms, which are from separate first-order PBE0 runs in our DFT code.", "thermal_terms": "Ideal gases at 1 bar, of rigid rotors with unscaled harmonic vibrations, each in one conformer. The entropy of modes under about 100 cm⁻¹ is damped by Grimme's formula. All the methods share these terms.", "rates": "Transition-state theory from the free reactants over each saddle, with Eckart's tunnelling. That is in series with their meeting, as hard spheres 5 Å across, and with the products' parting, by detailed balance with such a meeting (or for a single product, with its falling apart at kT/h). They're forward rates, in the limit of high pressure, with any complex in a steady state. An error of 10 kJ/mol changes one eightfold at 300 °C. The shared entropies' error can be tenfold too, and isn't in the spread."}, "known_errors": ["Against measurements on small molecules, ωB97M-V missed three of our five marks. Its reaction enthalpies are off by 7 kJ/mol on average (8%) in 27 cases with no transition metal, which passed, and by 20 (24%) in 14 with one, which missed. Its 16 rates of abstraction are off threefold on average, which passed. Its 12 other rates are off twentyfold, and their changes between like cases by 106%, which missed. The worst are its only two of transition metals: Ti(NMe2)4 with NH3 is ten million times too slow, for no known reason, and Fe(CO)4 with H2, which changes spin, 20,000 times too fast. Its 20 activation energies are off by 7 kJ/mol (42%), which missed. In that order CCSD(T), which lacks that Ti case, is off by 6%, 16%, elevenfold, eightfold and 21%. Four more cases have no calculated rate. Nearly all the rates are of silanes and germanes, and none is of Mo, W, Ru, Rh or Ir, nor of an exchange between centres, a silylation, an addition to an oxo or a transfer of O.", "In 47 random cases with a rate, most of them small, a separate search from other random starts gave one over ten times higher in 1 (2%), by 300,000 times, and over ten times lower in 2.", "DFT refines only the potential's lowest saddle for a stage, unless that fails. "], "molecules": {"Co(Me-amd)2": {"spin": "quartet", "other_spins_over_it_kJ_mol": {"doublet": {"ωB97M-V": 30.2, "PW6B95-D3(BJ)": 22.3, "PBE0-D3(BJ)": 30.6, "r²SCAN-D4": 2.8}}, "reacting_bonds": ["C–H 1.10 Å, order 0.96"], "charges_e": ["Co +0.37", "C -0.07"], "dipole_D": 0.03, "symmetry_number": 4}, "H": {"spin": "doublet", "dipole_D": 0.0, "symmetry_number": 1}, "Co(CH3NC(CH3)NCH2)(Me-amd)": {"spin": "triplet", "other_spins_over_it_kJ_mol": {"quintet": {"ωB97M-V": 10.0, "PW6B95-D3(BJ)": 10.6, "PBE0-D3(BJ)": 4.4, "r²SCAN-D4": 30.5}, "singlet": {"ωB97M-V": 35.6, "PW6B95-D3(BJ)": 36.3, "PBE0-D3(BJ)": 47.0, "r²SCAN-D4": 11.6}}, "charges_e": ["Co +0.28"], "dipole_D": 1.82, "symmetry_number": 1}, "H2": {"spin": "singlet", "reacting_bonds": ["H–H 0.76 Å, order 1.00"], "dipole_D": 0.0, "symmetry_number": 2}}, "reaction_enthalpy_at_298_K_kJ_mol": {"ωB97M-V": -77.9, "PW6B95-D3(BJ)": -88.5, "PBE0-D3(BJ)": -72.7, "r²SCAN-D4": -116.5, "range": "43.8 kJ/mol, 49% of their mean size", "signs": "agree"}, "of_which_zero_point_kJ_mol": -5.7, "reaction_entropy_at_298_K_J_mol_K": 16.1, "ωB97M-V_reaction_free_energy_at_1_bar_kJ_mol": {"100 °C": -83.8, "200 °C": -85.5, "300 °C": -87.1, "400 °C": -88.8}, "paths": [{"whole_spin": "triplet", "tries": 224, "path": "The lowest found. A lower one may exist.", "stages": [{"saddle_between": "the reactants' complex and the products' complex, by descents on the potential, whose saddle is like this one", "imaginary_mode_cm-1": "835i", "enthalpy_over_the_free_reactants_at_298_K_kJ_mol": {"ωB97M-V": -11.8, "PW6B95-D3(BJ)": -26.9, "PBE0-D3(BJ)": -31.8, "r²SCAN-D4": -79.1, "range": "67.3 kJ/mol, 180% of their mean size", "signs": "agree"}, "of_which_zero_point_kJ_mol": 5.3, "entropy_at_298_K_J_mol_K": -122.9, "parting": ["C–H 1.39 Å, order 0.41"], "forming": ["H–H 1.10 Å, order 0.34"], "other_bonds_between_the_two": ["Co–H 1.60 Å, order 0.58"], "charge_on_the_first_reactants_atoms_e": 0.02, "spin_on_them": 2.1, "structure_Å": "Co 0.00 0.00 0.00; C -2.41 -2.36 -0.07; H -1.63 -3.13 -0.18; H -3.05 -2.41 -0.97; H -3.03 -2.64 0.80; N -1.77 -1.07 0.08; C -2.44 0.06 0.27; C -3.94 0.17 0.35; H -4.31 0.77 -0.49; H -4.23 0.69 1.28; H -4.43 -0.81 0.32; N -1.64 1.12 0.36; C -2.16 2.46 0.48; H -2.78 2.60 1.39; H -2.77 2.77 -0.39; H -1.32 3.17 0.55; C 1.58 -1.82 -0.47; H 1.08 -0.71 -1.14; H 1.77 -2.41 -1.38; H 0.74 -2.23 0.11; N 2.71 -1.46 0.22; C 2.54 -0.61 1.22; C 3.69 -0.43 2.17; H 4.52 -1.09 1.87; H 3.39 -0.68 3.20; H 4.05 0.61 2.18; N 1.42 0.10 1.34; C 1.30 1.07 2.43; H 0.32 1.56 2.36; H 2.08 1.85 2.37; H 1.38 0.59 3.42; H 0.58 0.21 -1.47"}], "lowest_complexes_found": [{"what": "the reactants' complex", "enthalpy_over_the_free_reactants_at_298_K_kJ_mol": {"ωB97M-V": -93.4, "PW6B95-D3(BJ)": -99.6, "PBE0-D3(BJ)": -98.1, "r²SCAN-D4": -149.5, "range": "56.1 kJ/mol, 51% of their mean size", "signs": "agree"}, "entropy_at_298_K_J_mol_K": -106.4, "parting": ["C–H 1.10 Å, order 0.96"], "forming": ["H–H 3.01 Å, order 0.00"], "other_bonds_between_the_two": ["Co–H 1.49 Å, order 0.89"], "charge_on_the_first_reactants_atoms_e": 0.07, "spin_on_them": 2.1}]}], "rates": {"°C": [100, 200, 300, 400], "log10_rate_constant_cm3_per_molecule_and_s": {"ωB97M-V": [-11.1, -11.3, -11.3, -11.3], "PW6B95-D3(BJ)": [-9.2, -9.6, -9.9, -10.2], "PBE0-D3(BJ)": [-8.8, -9.2, -9.5, -9.8], "r²SCAN-D4": [-8.7, -8.6, -8.6, -8.5], "range": [2.4, 2.7, 2.7, 2.8]}, "ωB97M-V_log10_chance_per_collision": [-2.5, -2.6, -2.7, -2.8], "ωB97M-V_limited_at_300_°C_by": "a saddle", "ωB97M-V_tunnelling_factor_at_the_highest_saddle": [1.0, 1.0, 1.0, 1.0]}, "doubts": ["Some of these results are doubtful; see the notes after them."], "notes_on_the_results": {"doubts": ["Co(CH3NC(CH3)NCH2)(Me-amd) mixes spins (⟨S²⟩ is 2.40 in ωB97M-V, for 2), so one determinant describes it poorly, and nothing was projected out.", "The triplet saddle mixes spins (⟨S²⟩ is 2.53 in ωB97M-V, for 2), so one determinant describes it poorly, and nothing was projected out.", "On the potential the triplet saddle's descent towards the products stops in a strained form, about 38 kJ/mol over them. The way between the two wasn't sought, so the barrier may be higher.", "Its highest saddle lies below the free reactants in electronic energy, where transition-state theory overstates the rate. No barrier was sought on the way into the complex before it."]}, "run_times": ["search over shapes, conformers and spins, with the learned potential OrbMol-v2, 2 runs (30 to 31 atoms): 229 to 294 s each on 16 vCPUs (AMD EPYC).", "ωB97X-D3(BJ) relaxations and vibrations, and single points in four functionals, in PySCF, 2 runs (30 to 31 atoms): 10,732 to 16,410 s each on 16 vCPUs (AMD EPYC).", "ωB97X-D3(BJ) relaxations and vibrations, and single points in four functionals, in PySCF, 2 runs (1 to 2 atoms): 3 to 8 s each on 4 vCPUs (AMD EPYC).", "search over shapes, conformers and spins, with the learned potential OrbMol-v2 (2 atoms): 12 s on 4 vCPUs (Intel Xeon).", "search for a reaction's path, with the learned potential OrbMol-v2, 2 runs (32 atoms): 1,087 to 1,382 s each on 16 vCPUs (Intel Xeon).", "ωB97X-D3(BJ) saddle search and vibrations, and single points in four functionals, in PySCF (32 atoms): 15,323 s on 16 vCPUs (AMD EPYC).", "ωB97X-D3(BJ) relaxation of a complex, its vibrations, and single points in four functionals, in PySCF (32 atoms): 14,313 s on 16 vCPUs (Intel Xeon)."]}